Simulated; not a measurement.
{"series": "Adsorption of ethyl compounds, EtX, on bare CoSi₂(111), ending in a Si–Co–Si trilayer", "what_changes": "the head group X", "about": "These values are gathered from the members' own records, and the series may have further members that aren't given here. A pair of members is compared in the methods that have both. The methods disagree on it if two put it in opposite orders, each by more than any stated margin, and it's otherwise too close to tell if one is within that margin. Signs are counted likewise. A percentage is null where the mean size is within the margin. Agreement between methods doesn't show that they're right.", "quantities": [{"quantity": "adsorption energy, in eV", "methods_and_checks": ["Plane-wave PAW DFT, with one adsorbate in a periodic slab's cell. A learned potential proposed the poses, r²SCAN+rVV10 relaxed the best, and the other functionals took its lowest structure, which they relaxed again on metals and left as it was elsewhere, so another form may be lower in them. Each value is for the lowest structure found in which the adsorbate stays whole, counted from the clean slab and the free adsorbate, and is negative for binding. A member that reacted in every start, or in effect in its lowest structure, is missing. Reactions weren't searched for and no barrier was calculated, so a member with no remark on a lower product may be only metastable too. Members can also differ in their cell, as each one's coverage shows, and unlike surfaces in their slab's thickness and in how fully they're ended."], "members": [{"member": "C2H6", "note": "0.9 per nm²; no bond to the surface; its class is unchecked against measurements", "r²SCAN+rVV10": -0.2, "rev-vdW-DF2": -0.2, "vdW-DF2": -0.2}, {"member": "EtNH2", "note": "0.9 per nm²; N bonded to the surface's Si at 1.94 Å; its class is unchecked against measurements", "r²SCAN+rVV10": -1.54, "rev-vdW-DF2": -1.31, "vdW-DF2": -0.84}, {"member": "EtOH", "note": "0.9 per nm²; O bonded to the surface's Si at 1.88 Å; its class is unchecked against measurements", "r²SCAN+rVV10": -0.88, "rev-vdW-DF2": -0.68, "vdW-DF2": -0.34}, {"member": "EtSH", "note": "0.9 per nm²; S bonded to the surface's Co at 2.23 Å; its class is unchecked against measurements", "r²SCAN+rVV10": -1.19, "rev-vdW-DF2": -1.01, "vdW-DF2": -0.41}, {"member": "EtCOOH", "note": "0.9 per nm²; O bonded to the surface's Si at 1.81 Å; the search also met a lower product of a reaction, at -1.96 eV in r²SCAN+rVV10; its class is unchecked against measurements", "r²SCAN+rVV10": -1.1, "rev-vdW-DF2": -0.88, "vdW-DF2": -0.4}], "agreement": {"margin": 0.05, "all methods": {"on_each_member's_sign": {"agree": 5, "disagree": 0}, "on_each_pair's_order": {"agree": 9, "disagree": 0, "too_close_to_tell": 1}}, "rev-vdW-DF2 against r²SCAN+rVV10": {"on_each_member's_sign": {"agree": 5, "disagree": 0}, "on_each_pair's_order": {"agree": 10, "disagree": 0}, "mean_difference": 0.166, "mean_absolute_difference_as_percent_of_the_mean_size": 16.9, "mean_absolute_difference_in_changes_between_members_as_percent_of_their_mean_size": 16.7}, "vdW-DF2 against r²SCAN+rVV10": {"on_each_member's_sign": {"agree": 5, "disagree": 0}, "on_each_pair's_order": {"agree": 9, "disagree": 0, "too_close_to_tell": 1}, "mean_difference": 0.544, "mean_absolute_difference_as_percent_of_the_mean_size": 55.4, "mean_absolute_difference_in_changes_between_members_as_percent_of_their_mean_size": 57.5}}}]}